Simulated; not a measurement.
{"series": "Adsorption of the hydrogen halides on fluorinated wurtzite ZnO(10-10), with 11.9 F per nm²", "what_changes": "the halogen", "about": "These values are gathered from the members' own records, and the series may have further members that aren't given here. A pair of members is compared in the methods that have both. The methods disagree on it if two put it in opposite orders, each by more than any stated margin, and it's otherwise too close to tell if one is within that margin. Signs are counted likewise. A percentage is null where the mean size is within the margin. Agreement between methods doesn't show that they're right.", "quantities": [{"quantity": "adsorption energy, in eV", "methods_and_checks": ["Plane-wave PAW DFT, with one adsorbate in a periodic slab's cell. A learned potential proposed the poses, r²SCAN+rVV10 relaxed the best, and the other functionals took its lowest structure, which they relaxed again on metals and left as it was elsewhere, so another form may be lower in them. Each value is for the lowest structure found in which the adsorbate stays whole, counted from the clean slab and the free adsorbate, and is negative for binding. A member that reacted in every start, or in effect in its lowest structure, is missing. Reactions weren't searched for and no barrier was calculated, so a member with no remark on a lower product may be only metastable too. Members can also differ in their cell, as each one's coverage shows, and unlike surfaces in their slab's thickness and in how fully they're ended."], "members": [{"member": "HF", "note": "0.7 per nm²; hydrogen-bonded; counted from a metastable form of the clean slab; the search also met a lower product of a reaction, at -1.30 eV in r²SCAN+rVV10; its class is unchecked against measurements", "r²SCAN+rVV10": -0.61, "rev-vdW-DF2": -0.41, "RPBE-D3": -0.33, "HSE06-D3": -0.43, "ωB97M-V": -0.53}, {"member": "HCl", "note": "0.7 per nm²; hydrogen-bonded; counted from a metastable form of the clean slab; the search also met a lower product of a reaction, at -1.73 eV in r²SCAN+rVV10; its class is unchecked against measurements", "r²SCAN+rVV10": -0.46, "rev-vdW-DF2": -0.3, "RPBE-D3": -0.24, "HSE06-D3": -0.35, "ωB97M-V": -0.38}, {"member": "HBr", "note": "0.7 per nm²; Br partly bonded to the surface's Zn at 3.08 Å, hydrogen-bonded; counted from a metastable form of the clean slab; the search also met a lower product of a reaction, at -1.52 eV in r²SCAN+rVV10; its class is unchecked against measurements", "r²SCAN+rVV10": -0.46, "rev-vdW-DF2": -0.3, "RPBE-D3": -0.25, "HSE06-D3": -0.38, "ωB97M-V": -0.37}], "agreement": {"margin": 0.05, "all methods": {"on_each_member's_sign": {"agree": 3, "disagree": 0}, "on_each_pair's_order": {"agree": 1, "disagree": 0, "too_close_to_tell": 2}}, "rev-vdW-DF2 against r²SCAN+rVV10": {"on_each_member's_sign": {"agree": 3, "disagree": 0}, "on_each_pair's_order": {"agree": 2, "disagree": 0, "too_close_to_tell": 1}, "mean_difference": 0.173, "mean_absolute_difference_as_percent_of_the_mean_size": 34.0, "mean_absolute_difference_in_changes_between_members_as_percent_of_their_mean_size": 26.7}, "RPBE-D3 against r²SCAN+rVV10": {"on_each_member's_sign": {"agree": 3, "disagree": 0}, "on_each_pair's_order": {"agree": 2, "disagree": 0, "too_close_to_tell": 1}, "mean_difference": 0.237, "mean_absolute_difference_as_percent_of_the_mean_size": 46.4, "mean_absolute_difference_in_changes_between_members_as_percent_of_their_mean_size": 46.7}, "HSE06-D3 against r²SCAN+rVV10": {"on_each_member's_sign": {"agree": 3, "disagree": 0}, "on_each_pair's_order": {"agree": 1, "disagree": 0, "too_close_to_tell": 2}, "mean_difference": 0.123, "mean_absolute_difference_as_percent_of_the_mean_size": 24.2, "mean_absolute_difference_in_changes_between_members_as_percent_of_their_mean_size": 66.7}, "ωB97M-V against r²SCAN+rVV10": {"on_each_member's_sign": {"agree": 3, "disagree": 0}, "on_each_pair's_order": {"agree": 2, "disagree": 0, "too_close_to_tell": 1}, "mean_difference": 0.0833, "mean_absolute_difference_as_percent_of_the_mean_size": 16.3, "mean_absolute_difference_in_changes_between_members_as_percent_of_their_mean_size": 6.7}}}]}